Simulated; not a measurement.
{"formula": "NiRu2Ga3", "space_group": "Cmmm", "property": "orbital make-up of the electronic states", "method": {"name": "r²SCAN, with Löwdin's projections of the states", "program": "our DFT code", "known_error": "In our tests on 61 crystals, our DFT code and VASP agreed within 0.05 eV on a centre and 1 point on a share nine times in ten, but another choice of orbitals often changes a share by 10 to 60% of itself, and typically moves a centre by 0.1 eV, or by 0.3 for an early metal's d and 0.7 for a metal's p."}, "notes": ["Our DFT code projects the states on free atoms' orbitals, made orthogonal by Löwdin's method, and our own script averages over energy, so counts and shares are approximate.", "A shell's centre is the mean energy of the middle 80% of its filled states, over all its element's atoms, and its marks are the means around their 10% and 90% points. Its count includes its share of the bonds, so a formally empty shell has one too.", "Energies are from the Fermi level, and states are counted down to −12 eV, or −17 for Ga 4s and Ga 4p. A shell may have gaps between its marks, so its centre is a mean and needn't be a level. Weight in a distant band can pull a mark far out, and the centre too.", "Densities of states are of both spins, and are converged to about 5%, except beside narrow peaks and in dips. Those at the Fermi level are averaged over about 0.1 eV, so beside a steep edge they take in its tail.", "The rest of the states lies in shells that aren't named, such as most elements' outer s, or in no orbital, as between the atoms. Most metals' empty p shells aren't projected on, so their neighbours' counts and shares take in part of that weight."], "structure": {"cell": {"a": 4.108, "b": 12.458, "c": 3.056}, "sites": [["Ni", "2a", 0, 0, 0], ["Ru", "4i", 0, 0.3406, 0], ["Ga", "2c", 0.5, 0, 0.5], ["Ga", "4j", 0, 0.1675, 0.5]], "relaxed_in": "r²SCAN", "starting_structure": "a guess, made by putting other elements into another crystal's structure, and relaxing or resizing it with learned potentials"}, "values": {"filled_shells": {"Ni 3d": {"electrons_per_atom": 8.9, "centre_eV": -1.83, "lower_mark_eV": -3.5, "upper_mark_eV": -0.9}, "Ru 4d": {"electrons_per_atom": 7.5, "centre_eV": -2.37, "lower_mark_eV": -5.3, "upper_mark_eV": -0.7}, "Ga 4s": {"electrons_per_atom": 1.0, "centre_eV": -7.69, "lower_mark_eV": -10.1, "upper_mark_eV": -4.8}, "Ga 4p": {"electrons_per_atom": 2.1, "centre_eV": -4.36, "lower_mark_eV": -8.5, "upper_mark_eV": -1.5}}, "states_at_the_fermi_level_per_eV_per_atom": 0.22, "mean_states_per_eV_per_atom_in_ranges_from_the_fermi_level": {"−1.5 to 0 eV": 1.05, "−0.3 to 0 eV": 0.26, "0 to 0.3 eV": 0.2, "0 to 1.5 eV": 0.34}, "shares_at_the_fermi_level_percent": {"Ru 4d": 57, "Ga 4p": 20, "Ni 3d": 15, "Ga 4s": 2, "the rest": 7}, "states_at_the_fermi_level_per_eV_per_atom_of_its_element": {"Ni 3d": 0.2, "Ru 4d": 0.37, "Ga 4s": 0.01, "Ga 4p": 0.086}}, "ground_state": {"method": "r²SCAN", "program": "our DFT code", "energy_above_hull_meV_per_atom": 0, "magnetic_order": "none"}, "notes_on_the_results": {"notes": ["Within 1.5 eV of the Fermi level the density of states, per eV and atom and averaged over about 0.1 eV, is highest (1.81) at −1.30 eV. It stays above half of that from −2.33 to −0.53 eV, which reaches beyond those 1.5 eV. Within 1.5 eV of the Fermi level it is lowest (0.18) at +0.40 eV."]}, "run_times": {"this_property": ["Our DFT code, r²SCAN single point with density of states (6 atoms, 972 k-points, 6,069-point k-mesh for the density of states): 22 s on 16 vCPUs (AMD EPYC)."]}}